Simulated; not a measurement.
{"material": "I4/mcm V₅Si₃(110) on P-3m1 Mg₃Sb₂(0001)", "family": "metals on semiconductors and insulators", "design": {"substrate": "Mg3Sb2", "film": "V5Si3", "fit": 1}, "method": "One abrupt interface between two stoichiometric slabs in vacuum, at 0 K, with the film strained to the substrate. Indices are on the axes of each space group's standard setting. Each crystal was relaxed beforehand in r²SCAN+rVV10 in VASP. The learned potential PET-MAD ranked its faces and endings, and with D3 chose the arrangement, and but for magnetic metals and some other magnets set the film's thinning and inner displacements and each slab's far face, which DFT holds as they are. r²SCAN+rVV10 in our DFT code (PAW, 480 eV, dipole correction) relaxed up to 6 Å on each side of the interface, and the same atoms of each slab alone, for up to three pairs of endings. The values are those of the pair with the highest work of separation less the cost of its two cuts, which is the potential's less what the bare slabs gain in DFT. Band edges are those of the unstrained bulk crystals in HSE06, plus any spin–orbit shift from r²SCAN in VASP, lined up by the atoms' potentials in each slab's middle, and followed to the interface along any field there.", "check_against_measurements": {"summary": "The barriers were compared with published measurements on 249 pairs, whatever face was measured and with a pair's two barriers related by its measured gap, and were 0.45 eV off for electrons and 0.53 for holes (root mean square), with the largest misses on wide gaps. Their differences between two substrates under one metal beat predicting none, though for electrons only narrowly without the gaps of over 5 eV, but those between two metals on one substrate didn't: they were 0.44 eV off against 0.38, though 70% of those measured at 0.2 eV or more had the right sign. The works were compared with those of 62 pairs, mostly from liquid drops on ceramics or glass and then raised by 28% (the median by which the solid metals' calculated surface energies exceed their liquids' measured surface tensions), and were 0.76 J/m² too high on average, most of all on nitrides, SiC and diamond, and their differences were worse than predicting none (1.04 against 0.54 J/m²). The dipole is unchecked. Where two metals' barriers were calculated to differ by 0.65 eV or more, the measured difference was typically a third of that, so a ranking of metals is the calculation's, and may not hold in real contacts. The 25 electron barriers that were calculated at 0.6 eV or less, with 1.5 eV or more for holes, were 0.5 eV too low on average. About a fifth of the library was added after this comparison: most of its magnets, ordered alloys and semimetals, every crystal of over 24 atoms, and those with Pr, Nd or a noble gas. Eleven electron barriers with those metals, seven of them Cr's, were then 0.77 eV off, or 0.43 without Cr on BN, which was 2.2 eV too low. Three more were stopped unfinished.", "properties": {"electron barrier": {"bar": "missed, with an error in a change of substrate of 0.63 eV, against a bar of 0.40 and 1.31 for predicting no change", "least_change_taken_as_resolved": "0.65 eV"}, "hole barrier": {"bar": "missed, with an error in a change of substrate of 0.80 eV, against a bar of 0.40 and 1.71 for predicting no change", "least_change_taken_as_resolved": "0.8 eV"}}, "failed": {"a barrier's change between two metals on one substrate": "an error of 0.44 eV, against a bar of 0.40 and 0.38 for predicting no change", "work of separation": "an error in a change of 1.04 J/m², against a bar of 0.45 and 0.54 for predicting no change"}}, "known_limit": "Against measurements of liquid metals on crystals with a gap, this method's works of separation did worse than predicting no change. They are those of ideal, clean faces, and can be many times the measured ones, above all on diamond, SiC and nitrides.", "warnings": ["Nothing tests how far the two crystals would react in time, or whether this interface could be grown. Other faces, endings or oxygen contents can give very different values."], "caution": "Some of these results are doubtful; see the notes after them.", "substrate": {"formula": "Mg3Sb2", "space_group": "P-3m1", "lattice_lengths_A": [4.559, 4.559, 7.203], "face": "(0001)", "cells_in_the_ending": 1, "outer_planes_before_relaxing": "Mg, Sb at 1.0 Å, Mg at 2.6 Å", "on_the_relaxed_bare_face": "each element's outermost atom lies at a depth of 0.0 Å for Mg and 0.5 Å for Sb", "hse06_gap_eV": 0.52, "r2scan_rvv10_gap_without_spin_orbit_coupling_eV": 0.54, "spin_orbit_coupling_included": true, "bare_ionisation_energy_eV": 4.61, "bare_electron_affinity_eV": 4.1}, "film": {"formula": "V5Si3", "space_group": "I4/mcm", "lattice_lengths_A": [9.34, 9.34, 4.69], "face": "(110)", "cells_in_the_ending": 1, "outer_planes_before_relaxing": "V₂Si, V₂ at 1.0 Å, V₂Si₂ at 2.3 Å", "on_the_relaxed_bare_face": "each element's outermost atom lies at a depth of 0.0 Å for Si and 0.1 Å for V", "note": "The lattice lengths are the unstrained crystal's, and the bare levels the strained film's.", "bare_work_function_eV": 4.3}, "fit": "3 cells of V₅Si₃(110) on 5 of Mg₃Sb₂(0001), with [001] along [11-20], in 90.0 Å² and 196 atoms; the film is strained by −0.4% and −2.8% in the plane and +1.1% along its normal", "values": {"electron_barrier_eV": -0.29, "hole_barrier_eV": 0.81, "work_of_separation_J_per_m2": 2.03, "shortest_distance_across_A": 2.66, "interface_dipole_eV": 0.49}, "standard_errors": {"electron_barrier_eV": 0.29, "hole_barrier_eV": 0.29, "interface_dipole_eV": 0.29}, "definitions": {"electron_barrier_eV": "The substrate's conduction edge less the Fermi level.", "hole_barrier_eV": "The Fermi level less the substrate's valence edge.", "work_of_separation_J_per_m2": "The energy to part the interface into two relaxed slabs, with the film still strained.", "shortest_distance_across_A": "The shortest distance between an atom of the substrate and one of the film.", "interface_dipole_eV": "How far joining raises the film's levels against the substrate's, from where a common vacuum level puts them.", "standard_errors": "Rough allowances for tied endings, a field in a slab, charge in r²SCAN's bands or a semimetal's gap on the k-mesh. They aren't statistical, and leave out the method's own error."}, "search": ["the learned potential PET-MAD, with D3's dispersion, relaxed 30 placings of 3 pairs of endings, and has a work of separation of 2.24 J/m² for this one", "Mg₃Sb₂ ends, before relaxing and in one cell of its face, in Mg, Sb at 1.0 Å, Mg at 2.6 Å", "V₅Si₃ ends, before relaxing and in one cell of its face, in V₂Si, V₂ at 1.0 Å, V₂Si₂ at 2.3 Å"], "other_endings": ["in the same DFT with V₅Si₃ ending in Si, V₂Si at 1.0 Å, V₂ at 2.0 Å (the cut goes through a plane of Si₂, and leaves it partly filled, with Si), which ranks 0.43 J/m² behind: electron barrier −0.05 eV, hole barrier 0.57 eV, dipole +0.82 eV and work of separation 1.67 J/m², with a bare work function of 4.87 eV for V₅Si₃ and Si–Mg nearest across (its joined cell's furthest atom, of Mg, moved 1.37 Å; less sure, for charge in r²SCAN's own bands, a negative barrier, states deep in a bare slab's gap, a rearranged joined cell and a rearranged bare slab)", "in the same DFT with V₅Si₃ ending in Si₂, V₂Si at 1.0 Å, V₂ at 2.0 Å, which ranks 0.87 J/m² behind: electron barrier 0.17 eV, hole barrier 0.35 eV, dipole +0.49 eV and work of separation 1.14 J/m², with a bare work function of 4.76 eV for V₅Si₃ and Si–Mg nearest across (its joined cell's furthest atom, of Mg, moved 0.89 Å; less sure, for states deep in a bare slab's gap and a rearranged bare slab)"], "bonding": "shortest distance across 2.66 Å (V–Mg, the film's atom first); contacts within 1.17 times their covalent radii and 0.7 Å of both atoms' shortest: V–Mg 15.6 per nm² at 2.66–3.39 Å, V–Sb 12.2 per nm² at 2.70–3.12 Å, Si–Mg 2.2 per nm² at 2.76–2.80 Å", "structure": {"cell_A": [[4.559, 0.0, 0.0], [-2.28, 19.741, 0.0], [0.0, 0.0, 53.76]], "symbols": "Mg Sb Mg Sb Mg Mg Sb Mg Sb Mg Mg Sb Mg Sb Mg Mg Sb Mg Sb Mg Mg Sb Mg Sb Mg Mg Sb Mg Sb Mg Mg Sb Mg Sb Mg Mg Sb Mg Sb Mg Mg Sb Mg Sb Mg Mg Sb Mg Sb Mg Mg Sb Mg Sb Mg Mg Sb Mg Sb Mg Mg Sb Mg Sb Mg Mg Sb Mg Sb Mg Mg Sb Mg Sb Mg Mg Sb Mg Sb Mg Mg Sb Mg Sb Mg Mg Sb Mg Sb Mg Mg Sb Mg Sb Mg Mg Sb Mg Sb Mg Si Si V V Si V V V V Si Si V V Si V V Si Si V V Si V V V V Si Si V V Si V V Si Si V V Si V V V V Si Si V V Si V V Si Si V V Si V V V V Si Si V V Si V V Si Si V V Si V V V V Si Si V V Si V V Si Si V V Si V V V V Si Si V V Si V V", "substrate_atoms": 100, "positions_from_the_learned_potential_A": [[2.28, 1.32, 6.57], [-0.0, 2.64, 7.28], [0.01, 0.0, 9.02], [2.28, 1.32, 10.61], [0.0, 2.63, 11.61], [2.28, 1.32, 13.53], [0.0, 2.63, 14.54], [0.0, 0.0, 16.17], [2.28, 1.32, 17.81], [0.0, 2.63, 18.82], [2.28, 1.32, 20.73], [0.0, 2.63, 21.74], [0.0, 0.0, 23.38], [2.28, 1.32, 25.01], [0.0, 2.63, 26.02], [2.28, 1.32, 27.94], [-0.01, 2.61, 28.99], [4.54, 0.07, 30.48], [4.05, 0.68, 33.38], [1.38, 2.54, 32.78], [-0.0, 5.27, 6.57], [2.28, 6.59, 7.28], [2.29, 3.95, 9.02], [0.0, 5.26, 10.61], [2.28, 6.58, 11.61], [0.0, 5.26, 13.53], [2.28, 6.58, 14.54], [2.28, 3.95, 16.17], [0.0, 5.26, 17.81], [2.28, 6.58, 18.82], [0.0, 5.26, 20.73], [2.28, 6.58, 21.74], [2.28, 3.95, 23.38], [0.0, 5.26, 25.01], [2.28, 6.58, 26.02], [0.0, 5.26, 27.94], [2.22, 6.61, 29.01], [2.18, 4.01, 30.11], [3.58, 4.38, 32.45], [1.02, 6.4, 33.15], [2.28, 9.22, 6.57], [-0.0, 10.53, 7.28], [0.01, 7.9, 9.02], [2.28, 9.21, 10.61], [0.0, 10.53, 11.61], [2.28, 9.21, 13.53], [0.0, 10.53, 14.54], [0.0, 7.9, 16.17], [2.28, 9.21, 17.81], [0.0, 10.53, 18.82], [2.28, 9.21, 20.73], [0.0, 10.53, 21.74], [0.0, 7.9, 23.38], [2.28, 9.21, 25.01], [0.0, 10.53, 26.02], [2.28, 9.21, 27.94], [0.01, 10.43, 29.05], [-0.15, 7.75, 30.43], [3.2, 8.32, 33.15], [0.92, 10.13, 32.32], [-0.0, 13.17, 6.57], [2.28, 14.48, 7.28], [2.29, 11.85, 9.02], [0.0, 13.16, 10.61], [2.28, 14.48, 11.61], [0.0, 13.16, 13.53], [2.28, 14.48, 14.54], [2.28, 11.84, 16.17], [0.0, 13.16, 17.81], [2.28, 14.48, 18.82], [0.0, 13.16, 20.73], [2.28, 14.48, 21.74], [2.28, 11.84, 23.38], [0.0, 13.16, 25.01], [2.28, 14.48, 26.02], [0.0, 13.16, 27.94], [2.29, 14.53, 28.91], [2.67, 12.12, 30.41], [0.46, 12.82, 32.07], [2.73, 13.65, 33.46], [2.28, 17.12, 6.57], [-0.0, 18.43, 7.28], [0.01, 15.8, 9.02], [2.28, 17.11, 10.61], [0.0, 18.43, 11.61], [2.28, 17.11, 13.53], [0.0, 18.43, 14.54], [0.0, 15.79, 16.17], [2.28, 17.11, 17.81], [0.0, 18.43, 18.82], [2.28, 17.11, 20.73], [0.0, 18.43, 21.74], [0.0, 15.79, 23.38], [2.28, 17.11, 25.01], [0.0, 18.43, 26.02], [2.28, 17.11, 27.94], [-0.0, 18.47, 29.16], [0.16, 15.49, 30.78], [2.48, 16.55, 32.43], [0.12, 18.33, 32.48], [4.11, 0.77, 47.18], [1.83, 0.77, 47.19], [0.69, 2.74, 46.11], [0.69, 5.39, 46.11], [2.97, 4.06, 46.17], [2.97, 6.37, 45.17], [2.97, 1.75, 45.17], [1.85, 4.06, 43.85], [-0.46, 4.06, 43.85], [0.69, 1.86, 43.82], [0.69, 6.26, 43.82], [2.97, 1.75, 42.48], [2.97, 6.37, 42.48], [2.97, 4.06, 41.61], [0.69, 5.38, 41.52], [0.7, 2.74, 41.52], [1.83, 0.77, 40.51], [4.11, 0.77, 40.51], [3.0, 2.73, 39.47], [3.0, 5.38, 39.52], [0.73, 4.05, 39.4], [0.74, 6.38, 38.53], [0.75, 1.75, 38.5], [-0.34, 4.06, 37.13], [1.94, 4.05, 37.22], [3.09, 1.84, 37.1], [3.08, 6.26, 37.21], [0.83, 1.78, 35.71], [0.81, 6.38, 35.98], [0.92, 4.16, 34.96], [3.16, 5.54, 34.9], [3.18, 2.89, 34.87], [-0.45, 13.93, 47.18], [1.83, 13.94, 47.19], [0.69, 15.9, 46.11], [0.69, 18.55, 46.11], [-1.59, 17.22, 46.17], [-1.58, 19.53, 45.17], [-1.59, 14.91, 45.17], [1.85, 17.22, 43.85], [-0.46, 17.22, 43.85], [0.69, 15.02, 43.82], [0.69, 19.42, 43.82], [-1.58, 14.91, 42.48], [-1.59, 19.53, 42.48], [-1.59, 17.22, 41.61], [0.69, 18.54, 41.52], [0.7, 15.9, 41.52], [1.83, 13.93, 40.51], [-0.45, 13.93, 40.51], [-1.59, 15.91, 39.54], [-1.6, 18.56, 39.47], [0.68, 17.23, 39.42], [0.67, 19.54, 38.49], [0.69, 14.91, 38.54], [-0.48, 17.26, 37.22], [1.79, 17.23, 37.18], [-1.59, 15.05, 37.26], [-1.66, 19.45, 37.1], [0.67, 14.88, 35.93], [0.62, 19.49, 35.75], [0.61, 17.12, 34.97], [-1.64, 18.38, 34.87], [-1.65, 15.92, 35.02], [1.83, 7.35, 47.18], [-0.45, 7.36, 47.19], [2.97, 9.32, 46.11], [2.97, 11.97, 46.11], [0.69, 10.64, 46.17], [0.7, 12.95, 45.17], [0.69, 8.33, 45.17], [-0.43, 10.64, 43.85], [1.82, 10.64, 43.85], [2.97, 8.44, 43.82], [2.97, 12.84, 43.82], [0.7, 8.33, 42.48], [0.69, 12.95, 42.48], [0.69, 10.64, 41.61], [2.97, 11.96, 41.52], [2.98, 9.32, 41.52], [-0.45, 7.35, 40.51], [1.83, 7.35, 40.51], [0.67, 9.32, 39.52], [0.67, 11.96, 39.53], [2.95, 10.64, 39.41], [2.95, 12.95, 38.55], [2.94, 8.33, 38.52], [1.8, 10.63, 37.2], [-0.53, 10.64, 37.16], [0.62, 8.47, 37.2], [0.64, 12.8, 37.21], [2.91, 8.35, 35.89], [2.91, 12.94, 36.03], [2.86, 10.75, 34.89], [0.58, 11.99, 34.87], [0.61, 9.39, 34.96]], "relaxed_positions_A": [[2.28, 1.32, 6.57], [-0.0, 2.64, 7.28], [0.01, 0.0, 9.02], [2.28, 1.32, 10.61], [0.0, 2.63, 11.61], [2.28, 1.32, 13.53], [0.0, 2.63, 14.54], [0.0, 0.0, 16.17], [2.28, 1.32, 17.81], [0.0, 2.63, 18.82], [2.28, 1.32, 20.73], [0.0, 2.63, 21.74], [0.0, 0.0, 23.38], [2.28, 1.32, 25.01], [0.0, 2.63, 26.02], [2.28, 1.32, 27.94], [-0.01, 2.62, 28.99], [4.56, 0.03, 30.59], [4.02, 0.74, 33.43], [1.44, 2.54, 32.88], [-0.0, 5.27, 6.57], [2.28, 6.59, 7.28], [2.29, 3.95, 9.02], [0.0, 5.26, 10.61], [2.28, 6.58, 11.61], [0.0, 5.26, 13.53], [2.28, 6.58, 14.54], [2.28, 3.95, 16.17], [0.0, 5.26, 17.81], [2.28, 6.58, 18.82], [0.0, 5.26, 20.73], [2.28, 6.58, 21.74], [2.28, 3.95, 23.38], [0.0, 5.26, 25.01], [2.28, 6.58, 26.02], [0.0, 5.26, 27.94], [2.24, 6.59, 28.97], [2.18, 4.03, 30.23], [3.62, 4.5, 32.55], [1.02, 6.68, 33.38], [2.28, 9.22, 6.57], [-0.0, 10.53, 7.28], [0.01, 7.9, 9.02], [2.28, 9.21, 10.61], [0.0, 10.53, 11.61], [2.28, 9.21, 13.53], [0.0, 10.53, 14.54], [0.0, 7.9, 16.17], [2.28, 9.21, 17.81], [0.0, 10.53, 18.82], [2.28, 9.21, 20.73], [0.0, 10.53, 21.74], [0.0, 7.9, 23.38], [2.28, 9.21, 25.01], [0.0, 10.53, 26.02], [2.28, 9.21, 27.94], [0.0, 10.45, 28.98], [-0.1, 7.78, 30.45], [3.31, 8.6, 33.0], [1.02, 10.31, 32.48], [-0.0, 13.17, 6.57], [2.28, 14.48, 7.28], [2.29, 11.85, 9.02], [0.0, 13.16, 10.61], [2.28, 14.48, 11.61], [0.0, 13.16, 13.53], [2.28, 14.48, 14.54], [2.28, 11.84, 16.17], [0.0, 13.16, 17.81], [2.28, 14.48, 18.82], [0.0, 13.16, 20.73], [2.28, 14.48, 21.74], [2.28, 11.84, 23.38], [0.0, 13.16, 25.01], [2.28, 14.48, 26.02], [0.0, 13.16, 27.94], [2.3, 14.51, 28.9], [2.78, 12.16, 30.53], [0.51, 12.96, 32.14], [2.78, 13.7, 33.6], [2.28, 17.12, 6.57], [-0.0, 18.43, 7.28], [0.01, 15.8, 9.02], [2.28, 17.11, 10.61], [0.0, 18.43, 11.61], [2.28, 17.11, 13.53], [0.0, 18.43, 14.54], [0.0, 15.79, 16.17], [2.28, 17.11, 17.81], [0.0, 18.43, 18.82], [2.28, 17.11, 20.73], [0.0, 18.43, 21.74], [0.0, 15.79, 23.38], [2.28, 17.11, 25.01], [0.0, 18.43, 26.02], [2.28, 17.11, 27.94], [0.01, 18.47, 29.09], [0.21, 15.59, 30.84], [2.52, 16.6, 32.47], [0.13, 18.37, 32.7], [4.08, 0.77, 47.31], [1.8, 0.77, 47.31], [0.66, 2.74, 46.24], [0.66, 5.38, 46.23], [2.94, 4.06, 46.3], [2.94, 6.37, 45.3], [2.94, 1.75, 45.29], [1.81, 4.06, 43.98], [-0.49, 4.06, 43.98], [0.66, 1.86, 43.95], [0.66, 6.26, 43.95], [2.94, 1.75, 42.61], [2.94, 6.37, 42.61], [2.94, 4.06, 41.74], [0.66, 5.38, 41.64], [0.66, 2.74, 41.64], [1.8, 0.77, 40.63], [4.08, 0.77, 40.63], [2.97, 2.72, 39.59], [2.97, 5.39, 39.64], [0.7, 4.06, 39.53], [0.71, 6.37, 38.65], [0.71, 1.75, 38.63], [-0.38, 4.05, 37.3], [1.89, 4.04, 37.35], [3.03, 1.84, 37.22], [3.04, 6.26, 37.31], [0.76, 1.77, 35.79], [0.78, 6.36, 36.12], [0.87, 4.15, 35.1], [3.1, 5.44, 35.03], [3.14, 2.91, 35.01], [-0.48, 13.93, 47.31], [1.8, 13.93, 47.31], [0.66, 15.9, 46.24], [0.66, 18.54, 46.23], [-1.62, 17.22, 46.3], [-1.62, 19.53, 45.3], [-1.62, 14.91, 45.29], [1.81, 17.22, 43.98], [-0.49, 17.22, 43.98], [0.66, 15.02, 43.95], [0.66, 19.42, 43.95], [-1.62, 14.91, 42.61], [-1.62, 19.53, 42.61], [-1.62, 17.22, 41.74], [0.66, 18.54, 41.64], [0.66, 15.9, 41.64], [1.8, 13.93, 40.63], [-0.48, 13.93, 40.63], [-1.63, 15.89, 39.65], [-1.62, 18.57, 39.59], [0.65, 17.23, 39.54], [0.65, 19.54, 38.62], [0.65, 14.92, 38.64], [-0.5, 17.26, 37.35], [1.76, 17.26, 37.33], [-1.65, 15.07, 37.34], [-1.65, 19.46, 37.23], [0.61, 14.88, 36.0], [0.63, 19.5, 35.85], [0.59, 17.14, 35.13], [-1.66, 18.4, 35.0], [-1.67, 15.99, 35.11], [1.8, 7.35, 47.31], [-0.48, 7.35, 47.31], [2.94, 9.32, 46.24], [2.94, 11.96, 46.23], [0.66, 10.64, 46.3], [0.66, 12.95, 45.3], [0.66, 8.33, 45.29], [-0.46, 10.64, 43.98], [1.79, 10.64, 43.98], [2.94, 8.44, 43.95], [2.94, 12.84, 43.95], [0.66, 8.33, 42.61], [0.66, 12.95, 42.61], [0.66, 10.64, 41.74], [2.94, 11.96, 41.64], [2.94, 9.32, 41.64], [-0.48, 7.35, 40.63], [1.8, 7.35, 40.63], [0.65, 9.3, 39.62], [0.65, 11.96, 39.65], [2.92, 10.63, 39.53], [2.92, 12.94, 38.66], [2.9, 8.33, 38.63], [1.78, 10.63, 37.31], [-0.54, 10.65, 37.3], [0.59, 8.47, 37.29], [0.63, 12.81, 37.33], [2.89, 8.3, 35.85], [2.91, 12.94, 36.15], [2.84, 10.74, 35.03], [0.58, 12.07, 34.99], [0.57, 9.43, 35.05]], "largest_force_eV_per_A": 0.083}, "notes_on_the_results": {"warnings": ["Alone, the slab of Mg₃Sb₂ has states deep in its gap, as a face that isn't fully reconstructed does. Its bare levels, the dipole and the work may therefore be far from a real surface's, and so may the line-up where the crystals hardly bond.", "The Fermi level has reached r²SCAN's own conduction band, whose carriers hold it back, so the barriers are less sure. The edges are read just behind the relaxed atoms.", "A negative barrier's size isn't reliable, since the edges were corrected after the charge had settled, and the k-mesh misses the band's extremum. It means that there is little or no barrier, and that the other is about the gap.", "The joined cell has rearranged, moving an atom of Sb in Mg₃Sb₂ by 2.2 Å, and another search could end elsewhere.", "Alone, the slab of Mg₃Sb₂ has rearranged, moving an atom of Mg by 2.7 Å. Its bare levels are that slab's, and the work is measured against it."]}, "run_times": ["structure search with the learned potential PET-MAD and D3 (196 atoms): 315 s on 16 vCPUs (AMD EPYC).", "r²SCAN+rVV10 potentials and edges of a bulk crystal in our DFT code (5 atoms): 9 s on 16 vCPUs (AMD EPYC).", "HSE06 band edges of a bulk crystal in our DFT code (5 atoms): 8 s on 16 vCPUs (AMD EPYC).", "r²SCAN+rVV10 relaxation of a slab in our DFT code, 8 runs (96 to 196 atoms): 230 to 4,122 s each on 16 vCPUs (Intel Xeon).", "r²SCAN+rVV10 single point of a slab in our DFT code, 3 runs (196 atoms): 309 to 480 s each on 60 vCPUs (Intel Xeon).", "r²SCAN+rVV10 single point of a slab in our DFT code, 4 runs (96 to 100 atoms): 155 to 281 s each on 16 vCPUs (Intel Xeon)."]}